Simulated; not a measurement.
{"formula": "Cs2Ti(BO3)2", "space_group": "R-3m", "property": "band gap", "method": {"name": "HSE06, without phonons or spin–orbit coupling, but for the values that name the coupling", "program": "dft", "known_error": "In our tests on 25 oxides of early transition metals to which it gave 2 to 4 eV, HSE06 missed the measured gap, mostly an edge of absorption, by 0.4 eV on average, and was usually too wide."}, "values": {"band_gap_eV": 3.67, "gap_type": "direct", "valence_top_at": "Γ", "conduction_bottom_at": "Γ", "least_direct_gap_eV": 3.67, "band_gap_with_spin_orbit_eV": 3.67}, "structure": {"cell": {"a": 5.18, "c": 22.191}, "sites": [["Cs", "6c", 0, 0, 0.2199], ["Ti", "3a", 0, 0, 0], ["B", "6c", 0, 0, 0.3817], ["O", "18h", 0.1536, 0.8464, 0.6158]], "relaxed_in": "r²SCAN", "starting_structure": "a guess, made by putting other elements into a structure that a learned potential had relaxed, and scaling its cell"}, "ground_state": {"method": "r²SCAN", "program": "dft", "energy_above_hull_meV_per_atom": 52, "band_gap_eV": 2.38, "magnetic_order": "none"}, "notes_on_the_results": {"notes": ["Spin–orbit coupling doesn't change the gap in r²SCAN on this structure, and so is taken not to change HSE06's."]}, "run_times": {"this_property": ["HSE06 single point with band energies (11 atoms, 49 k-points, bands at 3 k-points): 15 s on 16 vCPUs (Intel Xeon).", "r²SCAN+SOC single point with band energies (11 atoms, 49 k-points, with a search for the band edges over many further k-points): 9 s on 16 vCPUs (Intel Xeon).", "Together these used 6.4 vCPU-minutes.", "Of these, the runs added for a study of the band edges with spin–orbit coupling (methods run: r²SCAN+SOC) used 2.4 vCPU-minutes.", "A calculation may also rest on runs that weren't added for it."]}}